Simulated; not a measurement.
{"series": "Adsorption of the hydrogen halides on Cu(100), with half a layer of Cl in fourfold hollows (c(2×2))", "what_changes": "the halogen", "about": "These values are gathered from the members' own records, and the series may have further members that aren't given here. A pair of members is compared in the methods that have both. The methods disagree on it if two put it in opposite orders, each by more than any stated margin, and it's otherwise too close to tell if one is within that margin. Signs are counted likewise. A percentage is null where the mean size is within the margin. Agreement between methods doesn't show that they're right.", "quantities": [{"quantity": "adsorption energy, in eV", "methods_and_checks": ["Plane-wave PAW DFT, with one adsorbate in a periodic slab's cell. A learned potential proposed the poses, r²SCAN+rVV10 relaxed the best, and the other functionals took its lowest structure, which they relaxed again on metals and left as it was elsewhere, so another form may be lower in them. Each value is for the lowest structure found in which the adsorbate stays whole, counted from the clean slab and the free adsorbate, and is negative for binding. A member that reacted in every start, or in effect in its lowest structure, is missing. Reactions weren't searched for and no barrier was calculated, so a member with no remark on a lower product may be only metastable too. Members can also differ in their cell, as each one's coverage shows, and unlike surfaces in their slab's thickness and in how fully they're ended."], "members": [{"member": "HF", "note": "1.0 per nm²; hydrogen-bonded; its class is unchecked against measurements; its own record has a doubt", "r²SCAN+rVV10": -0.17, "rev-vdW-DF2": -0.14, "vdW-DF2": -0.18}, {"member": "HCl", "note": "1.0 per nm²; hydrogen-bonded; its class is unchecked against measurements", "r²SCAN+rVV10": -0.17, "rev-vdW-DF2": -0.15, "vdW-DF2": -0.18}, {"member": "HBr", "note": "1.0 per nm²; hydrogen-bonded; its class is unchecked against measurements", "r²SCAN+rVV10": -0.18, "rev-vdW-DF2": -0.16, "vdW-DF2": -0.18}], "agreement": {"margin": 0.05, "all methods": {"on_each_member's_sign": {"agree": 3, "disagree": 0}, "on_each_pair's_order": {"agree": 0, "disagree": 0, "too_close_to_tell": 3}}, "rev-vdW-DF2 against r²SCAN+rVV10": {"on_each_member's_sign": {"agree": 3, "disagree": 0}, "on_each_pair's_order": {"agree": 0, "disagree": 0, "too_close_to_tell": 3}, "mean_difference": 0.0233, "mean_absolute_difference_as_percent_of_the_mean_size": 13.5, "mean_absolute_difference_in_changes_between_members_as_percent_of_their_mean_size": null}, "vdW-DF2 against r²SCAN+rVV10": {"on_each_member's_sign": {"agree": 3, "disagree": 0}, "on_each_pair's_order": {"agree": 0, "disagree": 0, "too_close_to_tell": 3}, "mean_difference": -0.00667, "mean_absolute_difference_as_percent_of_the_mean_size": 3.8, "mean_absolute_difference_in_changes_between_members_as_percent_of_their_mean_size": null}}}]}